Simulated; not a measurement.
{"title": "Electromigration through the bulk of OsAl: activation energies and diffusion coefficients", "crystal": {"formula": "OsAl", "structure": "CsCl type", "space group": "Pm-3m (221)", "r²SCAN conventional cell's edges in Å, and its angles": [2.998, 2.998, 2.998, 90.0, 90.0, 90.0]}, "method": "Plane-wave PAW DFT in our DFT code, in a periodic cell of 108 sites, at the perfect crystal's lattice at 0 K, with no spin–orbit coupling or zero-point energy. The learned potential PET-MAD proposed the starting structures, and gives none of the values. Structures and vibrations are r²SCAN's, without spin, with 0.25 eV of Gaussian smearing and k-points about 0.25 Å⁻¹ apart. Energies are single points on an interpolated mesh that is three times as fine, extrapolated from 0.15 eV of smearing to none, each with a search for lower electronic and magnetic states at 0.35 Å⁻¹. PBEsol and RPBE take those structures, scaled to their own volumes of the crystal. The smooth cutoff's middle is 540 eV in r²SCAN and 360 eV in the others. Each energy is corrected to zero pressure, by r²SCAN's stress and bulk modulus. Saddles are from climbing-image elastic bands, and each carrier counts only the lowest routes that were found.", "lab_check": "This method missed its lab check. The main method differed from the measured values of 12 energies of vacancies' formation and migration by 12% on average; 5 elements' activation energies of self-diffusion by 3% on average; 5 elements' diffusion coefficients at high temperatures by a factor of 6.9 on average (all too low); 7 tracers' activation energies in compounds by 27% on average (5 too high); and 4 tracers' diffusion coefficients in compounds by a factor of 110 on average (all too low). Those are in Al, Co, Cu, Mo, MoSi2, Ni2Si, Ni3Al, NiAl, TiAl and W, and we found no firm value for Ru, Rh or Ir. Only the compounds' tracers were outside our limits. Compounds were taken as exactly stoichiometric, though a slight excess of one element can move their energies by more than these misses.", "our_tests": "In r²SCAN, in five or six crystals of high symmetry, cells of over twice the size moved 24 single defects' formation energies by 2% on average (0.13 eV at most), and 10 vacancies' barriers by 2% (0.08 eV). One of those cells' 9 searches for an interstitial missed its lowest form, by 0.2 eV. Denser k-points moved such energies by under 1% on average, and prefactors by up to threefold. A second search, on another potential, repeated 20 of 20 defects' barriers, and VASP's single points differed on 13 by under 1% on average (0.04 eV at most). A search can still miss a lower form or route. ", "about": "A current moves atoms by biasing their diffusion, and this gives that diffusion through the bulk, from the listed carriers alone. Their walks' count of parallel paths can be threefold off. A narrow line's surfaces and boundaries are usually faster. An activation energy is the slope of an Arrhenius plot at 300 °C, and includes the carrier's formation. An element's D is its drift speed under a unit force on its atoms, times kT. It counts only net transport. Cycles that swap like atoms add nothing to it, so a tracer can diffuse many times faster, with a lower activation energy. The faster element's drift first changes the composition, while a void needs whole formula units to leave, whose D is that with the composition kept. The divacancy has one vacancy of each element, and an antisite's vacancy is on the sites that the antisite has joined. Defects are dilute and in equilibrium, which a real film may be far from at 400 °C or less. All methods take their entropies from r²SCAN's classical harmonic vibrations, with any under 1.0 THz raised to that, and with an even thermal expansion to first order. Electrons' and spins' entropies are left out. A compound's formation energies are effective ones: the slope of the Arrhenius plot of a defect's number at 300 °C, at a fixed composition, which is about zero for the defect that holds an excess. An excess of either element is held in solution, though a real crystal may shed it as another phase. The temperatures stand for a working chip, an accelerated test and the hottest step in making its wiring, at zero pressure. The current's force isn't calculated here.", "carriers that rest as other defects, in r²SCAN": {"Al vacancy": "Os vacancy and Os on Al's site", "Os antisite with a vacancy": "Os vacancy and 2 × Os on Al's site", "divacancy": "2 × Os vacancy and Os on Al's site"}, "by composition": {"stoichiometric": {"in any direction": {"each carrier's activation energy at its limiting saddle, eV": {"Al vacancy": {"r²SCAN": 5.32, "PBEsol": 5.28, "RPBE": 4.87}, "Os vacancy": {"r²SCAN": 4.35, "PBEsol": 4.5, "RPBE": 4.06}, "Al antisite with a vacancy": {"r²SCAN": 5.24, "PBEsol": 5.31, "RPBE": 4.84}, "Os antisite with a vacancy": {"r²SCAN": 5.61, "PBEsol": 5.42, "RPBE": 5.04}, "divacancy": {"r²SCAN": 6.12, "PBEsol": 6.01, "RPBE": 5.49}, "Al interstitial": {"r²SCAN": 6.22, "PBEsol": 6.23, "RPBE": 5.81}, "Os interstitial": {"r²SCAN": 6.56, "PBEsol": 6.51, "RPBE": 6.02}}, "Al": {"set mainly, in r²SCAN at 300 °C, by the": "Al antisite with a vacancy", "activation energy, eV": {"r²SCAN": 5.25, "PBEsol": 5.32, "RPBE": 4.85, "spread": "0.47 eV, or 9% of their mean size"}, "r²SCAN prefactor, cm²/s": 20.0, "r²SCAN activation volume, in atoms' volumes": 1.33, "log10 of D, in cm²/s": {"100 °C": {"r²SCAN": -69.6, "PBEsol": -70.5, "RPBE": -64.2, "spread": 6.3}, "300 °C": {"r²SCAN": -44.9, "PBEsol": -45.5, "RPBE": -41.4, "spread": 4.1}, "400 °C": {"r²SCAN": -38.0, "PBEsol": -38.5, "RPBE": -35.1, "spread": 3.4}}}, "Os": {"set mainly, in r²SCAN at 300 °C, by the": "Os vacancy", "activation energy, eV": {"r²SCAN": 4.35, "PBEsol": 4.5, "RPBE": 4.06, "spread": "0.44 eV, or 10% of their mean size"}, "r²SCAN prefactor, cm²/s": 0.04, "r²SCAN activation volume, in atoms' volumes": 1.12, "log10 of D, in cm²/s": {"100 °C": {"r²SCAN": -60.2, "PBEsol": -62.2, "RPBE": -56.3, "spread": 5.9}, "300 °C": {"r²SCAN": -39.7, "PBEsol": -41.0, "RPBE": -37.2, "spread": 3.8}, "400 °C": {"r²SCAN": -34.0, "PBEsol": -35.1, "RPBE": -31.9, "spread": 3.2}}}, "whole formula units": {"set mainly, in r²SCAN at 300 °C, by the": "Al antisite with a vacancy", "activation energy, eV": {"r²SCAN": 5.25, "PBEsol": 5.32, "RPBE": 4.85, "spread": "0.47 eV, or 9% of their mean size"}, "r²SCAN prefactor, cm²/s": 40.0, "r²SCAN activation volume, in atoms' volumes": 1.33, "log10 of D, in cm²/s": {"100 °C": {"r²SCAN": -69.3, "PBEsol": -70.2, "RPBE": -63.9, "spread": 6.3}, "300 °C": {"r²SCAN": -44.6, "PBEsol": -45.2, "RPBE": -41.1, "spread": 4.1}, "400 °C": {"r²SCAN": -37.7, "PBEsol": -38.2, "RPBE": -34.8, "spread": 3.4}}}}}, "0.2 at.% more Al": {"in any direction": {"each carrier's activation energy at its limiting saddle, eV": {"Al vacancy": {"r²SCAN": 5.83, "PBEsol": 5.83, "RPBE": 5.38}, "Os vacancy": {"r²SCAN": 3.85, "PBEsol": 3.95, "RPBE": 3.55}, "Al antisite with a vacancy": {"r²SCAN": 3.74, "PBEsol": 3.65, "RPBE": 3.3}, "Os antisite with a vacancy": {"r²SCAN": 7.12, "PBEsol": 7.07, "RPBE": 6.58}, "divacancy": {"r²SCAN": 6.12, "PBEsol": 6.01, "RPBE": 5.49}, "Al interstitial": {"r²SCAN": 5.72, "PBEsol": 5.68, "RPBE": 5.3}, "Os interstitial": {"r²SCAN": 7.06, "PBEsol": 7.07, "RPBE": 6.53}}, "Al": {"set mainly, in r²SCAN at 300 °C, by the": "Al antisite with a vacancy", "activation energy, eV": {"r²SCAN": 3.75, "PBEsol": 3.66, "RPBE": 3.31, "spread": "0.44 eV, or 12% of their mean size"}, "r²SCAN prefactor, cm²/s": 5e-05, "r²SCAN activation volume, in atoms' volumes": 1.0, "log10 of D, in cm²/s": {"100 °C": {"r²SCAN": -54.9, "PBEsol": -53.8, "RPBE": -49.1, "spread": 5.8}, "300 °C": {"r²SCAN": -37.3, "PBEsol": -36.5, "RPBE": -33.5, "spread": 3.8}, "400 °C": {"r²SCAN": -32.4, "PBEsol": -31.8, "RPBE": -29.1, "spread": 3.3}}}, "Os": {"set mainly, in r²SCAN at 300 °C, by the": "Al antisite with a vacancy", "activation energy, eV": {"r²SCAN": 3.77, "PBEsol": 3.66, "RPBE": 3.31, "spread": "0.46 eV, or 13% of their mean size"}, "r²SCAN prefactor, cm²/s": 0.0004, "r²SCAN activation volume, in atoms' volumes": 1.01, "log10 of D, in cm²/s": {"100 °C": {"r²SCAN": -54.3, "PBEsol": -53.2, "RPBE": -48.5, "spread": 5.8}, "300 °C": {"r²SCAN": -36.6, "PBEsol": -35.9, "RPBE": -32.9, "spread": 3.7}, "400 °C": {"r²SCAN": -31.6, "PBEsol": -31.2, "RPBE": -28.5, "spread": 3.1}}}, "whole formula units": {"set mainly, in r²SCAN at 300 °C, by the": "Os vacancy", "activation energy, eV": {"r²SCAN": 3.84, "PBEsol": 3.94, "RPBE": 3.55, "spread": "0.40 eV, or 11% of their mean size"}, "r²SCAN prefactor, cm²/s": 7e-05, "r²SCAN activation volume, in atoms' volumes": 1.01, "log10 of D, in cm²/s": {"100 °C": {"r²SCAN": -56.0, "PBEsol": -57.3, "RPBE": -51.9, "spread": 5.4}, "300 °C": {"r²SCAN": -37.9, "PBEsol": -38.7, "RPBE": -35.2, "spread": 3.5}, "400 °C": {"r²SCAN": -32.9, "PBEsol": -33.5, "RPBE": -30.5, "spread": 3.0}}}}}, "0.2 at.% more Os": {"in any direction": {"each carrier's activation energy at its limiting saddle, eV": {"Al vacancy": {"r²SCAN": 4.82, "PBEsol": 4.73, "RPBE": 4.36}, "Os vacancy": {"r²SCAN": 4.85, "PBEsol": 5.05, "RPBE": 4.58}, "Al antisite with a vacancy": {"r²SCAN": 6.75, "PBEsol": 6.97, "RPBE": 6.38}, "Os antisite with a vacancy": {"r²SCAN": 4.11, "PBEsol": 3.76, "RPBE": 3.5}, "divacancy": {"r²SCAN": 6.12, "PBEsol": 6.01, "RPBE": 5.49}, "Al interstitial": {"r²SCAN": 6.72, "PBEsol": 6.79, "RPBE": 6.33}, "Os interstitial": {"r²SCAN": 6.06, "PBEsol": 5.96, "RPBE": 5.5}}, "Al": {"set mainly, in r²SCAN at 300 °C, by the": "Os antisite with a vacancy", "activation energy, eV": {"r²SCAN": 4.12, "PBEsol": 3.76, "RPBE": 3.5, "spread": "0.61 eV, or 16% of their mean size"}, "r²SCAN prefactor, cm²/s": 4e-07, "r²SCAN activation volume, in atoms' volumes": 0.71, "log10 of D, in cm²/s": {"100 °C": {"r²SCAN": -62.0, "PBEsol": -57.2, "RPBE": -53.8, "spread": 8.2}, "300 °C": {"r²SCAN": -42.6, "PBEsol": -39.5, "RPBE": -37.3, "spread": 5.3}, "400 °C": {"r²SCAN": -37.2, "PBEsol": -34.6, "RPBE": -32.7, "spread": 4.5}}}, "Os": {"set mainly, in r²SCAN at 300 °C, by the": "Os vacancy", "activation energy, eV": {"r²SCAN": 4.78, "PBEsol": 3.76, "RPBE": 3.52, "spread": "1.27 eV, or 32% of their mean size"}, "r²SCAN prefactor, cm²/s": 0.7, "r²SCAN activation volume, in atoms' volumes": 1.18, "log10 of D, in cm²/s": {"100 °C": {"r²SCAN": -62.6, "PBEsol": -57.8, "RPBE": -54.4, "spread": 8.2}, "300 °C": {"r²SCAN": -42.2, "PBEsol": -40.1, "RPBE": -37.9, "spread": 4.3}, "400 °C": {"r²SCAN": -35.9, "PBEsol": -35.2, "RPBE": -33.2, "spread": 2.7}}}, "whole formula units": {"set mainly, in r²SCAN at 300 °C, by the": "Os antisite with a vacancy", "shares in that control, as d ln D / d ln(the carrier's rate)": {"Os vacancy": 0.48, "Os antisite with a vacancy": 0.51}, "activation energy, eV": {"r²SCAN": 4.47, "PBEsol": 4.95, "RPBE": 4.56, "spread": "0.48 eV, or 10% of their mean size"}, "r²SCAN prefactor, cm²/s": 0.0005, "r²SCAN activation volume, in atoms' volumes": 0.96, "log10 of D, in cm²/s": {"100 °C": {"r²SCAN": -65.2, "PBEsol": -66.7, "RPBE": -61.2, "spread": 5.5}, "300 °C": {"r²SCAN": -42.6, "PBEsol": -43.9, "RPBE": -39.8, "spread": 4.1}, "400 °C": {"r²SCAN": -37.0, "PBEsol": -37.4, "RPBE": -33.9, "spread": 3.5}}}}}}, "for reference, copper, calculated alike": {"set mainly, in r²SCAN at 300 °C, by the": "Cu vacancy", "activation energy, eV": {"r²SCAN": 1.96, "PBEsol": 2.07, "RPBE": 1.68, "spread": "0.39 eV, or 20% of their mean size"}, "r²SCAN prefactor, cm²/s": 0.05, "r²SCAN activation volume, in atoms' volumes": 0.83, "log10 of D, in cm²/s": {"100 °C": {"r²SCAN": -27.8, "PBEsol": -29.3, "RPBE": -24.1, "spread": 5.2}, "300 °C": {"r²SCAN": -18.6, "PBEsol": -19.5, "RPBE": -16.1, "spread": 3.4}, "400 °C": {"r²SCAN": -16.0, "PBEsol": -16.8, "RPBE": -13.9, "spread": 2.9}}}, "doubts": ["Some of these results are doubtful; see the notes after them."], "notes_on_the_results": {"doubts": ["For the divacancy: The potential's search left paths untried or unsettled that might be lower. One of its main hops, in some method, has a prefactor that is about a hundredfold or more from our hops' median. We haven't tested whether the harmonic approximation holds there, so what it carries may be far off.", "For the Al interstitial: In crystals of this type an interstitial's barrier can depend strongly on the cell's size and shape.", "For the Os interstitial: In crystals of this type an interstitial's barrier can depend strongly on the cell's size and shape.", "Among the single defects, which set the chemical potentials: The search found other magnetic states, lower by up to 0.22 eV in r²SCAN and 0.08 eV in RPBE. Their energies are used, but their structures weren't relaxed again. r²SCAN tends to overstate metals' magnetism."]}}